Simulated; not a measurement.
{"reaction": "AlH(CH3)2 + HBr → Al(CH3)2Br + H2", "what": "Protolysis in the gas: the Br of HBr takes the place of H on Al, and that leaves with its H.", "about": "One reaction of two uncharged molecules in the gas. The first is a precursor for atomic layer or chemical vapour deposition, a fragment of one or the product of its earlier exchanges, and the other a co-reactant, etchant, by-product or radical that it may meet. Such reactions run where doses overlap, and are only analogues of those on a surface. The reaction was listed by rule, so the same pair may react faster in another way, and its molecules may never have been made. Each is taken as a monomer, though some, such as BH3 and many of Al's, dimerise. Formulas show which atoms are joined, and no multiple bonds.", "method": {"program": "PySCF 2.15.1, in Gaussian basis sets with density fitting. Elements beyond Kr have scalar-relativistic core potentials, and lighter ones no relativity.", "search": "The learned potential OrbMol-v2 searched each molecule's shapes, conformers and spins. It sought the path from random guesses with the bonds half made, and by drawing the free molecules together, and followed each saddle down on both sides. Isomers of one complex are taken to interconvert freely.", "structures": "The lowest few forms of each molecule and the lowest path's saddles were relaxed in ωB97X-D3(BJ), in def2-TZVP with def2-SVP on C and H. So were that path's intermediates, and the reactants' complex and the deepest one where the potential binds them by over 34 kJ/mol, in one whole spin. That functional also gave the harmonic vibrations (by finite differences), the dipoles, the Mayer bond orders and the Hirshfeld charges, whose free atoms are spherical, spin-restricted Hartree–Fock ones.", "energies": "Single points on those structures in def2-TZVPD, with no counterpoise correction. ωB97M-V is the main method, and each molecule has the spin that is lowest in it. Open shells are unrestricted, and so is a singlet saddle, pair's complex or molecule with a partly filled d shell, where ωB97X-D3(BJ) finds that lower. Those states were tested for stability only in that functional, from which the others start. The d⁰ molecules of Cr, Ru and Os were tested too, unless a doubt says otherwise, but are taken as open shells only where all four functionals prefer that by 8 kJ/mol or more, since exact exchange favours it. Other singlet molecules are restricted and untested. r²SCAN has no exact exchange, and usually puts barriers too low. Spin–orbit coupling is left out, but for the levels of free O, OH and halogen atoms, which are from separate first-order PBE0 runs in our DFT code.", "CCSD(T)": "On restricted Hartree–Fock orbitals with a frozen core, in def2-TZVPP, plus MP2's change on going to def2-QZVPP. It isn't extrapolated to a complete basis. Transition metals' outer s and p shells, and the d shells of Ga to Br and In to I, are correlated in these valence bases with no counterpoise correction, which overbinds their saddles and complexes (by up to 26 kJ/mol, or 39%, in a few tests in MP2).", "thermal_terms": "Ideal gases at 1 bar, of rigid rotors with unscaled harmonic vibrations, each in one conformer. The entropy of modes under about 100 cm⁻¹ is damped by Grimme's formula. All the methods share these terms.", "rates": "Transition-state theory from the free reactants over each saddle, with Eckart's tunnelling. That is in series with their meeting, as hard spheres 5 Å across, and with the products' parting, by detailed balance with such a meeting (or for a single product, with its falling apart at kT/h). They're forward rates, in the limit of high pressure, with any complex in a steady state. An error of 10 kJ/mol changes one eightfold at 300 °C. The shared entropies' error can be tenfold too, and isn't in the spread."}, "known_errors": ["Against measurements on small molecules, ωB97M-V missed three of our five marks. Its reaction enthalpies are off by 7 kJ/mol on average (8%) in 27 cases with no transition metal, which passed, and by 20 (24%) in 14 with one, which missed. Its 16 rates of abstraction are off threefold on average, which passed. Its 12 other rates are off twentyfold, and their changes between like cases by 106%, which missed. The worst are its only two of transition metals: Ti(NMe2)4 with NH3 is ten million times too slow, for no known reason, and Fe(CO)4 with H2, which changes spin, 20,000 times too fast. Its 20 activation energies are off by 7 kJ/mol (42%), which missed. In that order CCSD(T), which lacks that Ti case, is off by 6%, 16%, elevenfold, eightfold and 21%. Four more cases have no calculated rate. Nearly all the rates are of silanes and germanes, and none is of Mo, W, Ru, Rh or Ir, nor of an exchange between centres, a silylation, an addition to an oxo or a transfer of O.", "In 47 random cases with a rate, most of them small, a separate search from other random starts gave one over ten times higher in 1 (2%), by 300,000 times, and over ten times lower in 2.", "DFT refines only the potential's lowest saddle for a stage, unless that fails. "], "molecules": {"AlH(CH3)2": {"spin": "singlet", "reacting_bonds": ["Al–H 1.59 Å, order 0.94"], "charges_e": ["Al +0.55"], "dipole_D": 0.75, "symmetry_number": 2}, "HBr": {"spin": "singlet", "reacting_bonds": ["H–Br 1.42 Å, order 0.99"], "dipole_D": 0.95, "symmetry_number": 1}, "Al(CH3)2Br": {"spin": "singlet", "reacting_bonds": ["Al–Br 2.27 Å, order 1.12"], "charges_e": ["Al +0.55"], "dipole_D": 2.3, "symmetry_number": 2}, "H2": {"spin": "singlet", "reacting_bonds": ["H–H 0.76 Å, order 1.00"], "dipole_D": 0.0, "symmetry_number": 2}}, "reaction_enthalpy_at_298_K_kJ_mol": {"ωB97M-V": -158.8, "PW6B95-D3(BJ)": -161.4, "PBE0-D3(BJ)": -159.5, "r²SCAN-D4": -166.2, "CCSD(T)": -160.3, "range": "7.4 kJ/mol, 5% of their mean size", "signs": "agree"}, "of_which_zero_point_kJ_mol": -2.4, "reaction_entropy_at_298_K_J_mol_K": -25.6, "ωB97M-V_reaction_free_energy_at_1_bar_kJ_mol": {"100 °C": -149.2, "200 °C": -146.8, "300 °C": -144.6, "400 °C": -142.5}, "paths": [{"whole_spin": "singlet", "tries": 64, "path": "The lowest found. A lower one may exist.", "stages": [{"no_barrier": "On the potential the free reactants can fall together into the products' complex with no barrier. ωB97X-D3(BJ) single points at 18 places on that approach, from +1 to -178 kJ/mol over those molecules in their lowest spins, show none over 4 kJ/mol, though one between two of them wouldn't show, and that functional and basis tend to bind more than ωB97M-V does."}]}], "rates": {"no_saddle": "The methods enter only by the reaction's free energy, so their agreement says nothing of the rate's error.", "°C": [100, 200, 300, 400], "log10_rate_constant_cm3_per_molecule_and_s": {"hard spheres": [-9.4, -9.4, -9.3, -9.3]}, "ωB97M-V_log10_chance_per_collision": [0.0, 0.0, 0.0, 0.0], "ωB97M-V_limited_at_300_°C_by": "the reactants' meeting, so this is only a ceiling, and the need to line up can make the real rate far lower"}, "run_times": ["search over shapes, conformers and spins, with the learned potential OrbMol-v2, 4 runs (2 to 10 atoms): 12 to 22 s each on 4 vCPUs (AMD EPYC, Intel Xeon).", "ωB97X-D3(BJ) relaxations and vibrations, and single points in four functionals, in PySCF, 4 runs (2 to 10 atoms): 8 to 243 s each on 4 vCPUs (AMD EPYC).", "search for a reaction's path, with the learned potential OrbMol-v2 (12 atoms): 210 s on 16 vCPUs (AMD EPYC).", "ωB97X-D3(BJ) single points along a path, in PySCF (12 atoms): 66 s on 8 vCPUs (AMD EPYC).", "CCSD(T) in a triple-zeta basis, and MP2 in that and a quadruple-zeta one, in PySCF, 3 runs (2 to 10 atoms): 4 to 158 s each on 4 vCPUs (AMD EPYC).", "CCSD(T) in a triple-zeta basis, and MP2 in that and a quadruple-zeta one, in PySCF (10 atoms): 348 s on 8 vCPUs (AMD EPYC)."]}